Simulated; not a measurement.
{"series": "Co clusters on Ir(111)", "what_changes": "the number of atoms", "about": "These values are gathered from the members' own records, and the series may have further members that aren't given here. A pair of members is compared in the methods that have both. The methods disagree on it if two put it in opposite orders, each by more than any stated margin, and it's otherwise too close to tell if one is within that margin. Signs are counted likewise. A percentage is null where the mean size is within the margin. Agreement between methods doesn't show that they're right.", "quantities": [{"quantity": "binding of the last atom, against a lone adatom, in eV", "methods_and_checks": ["Slab DFT in our DFT code, on the lowest flat and heaped clusters that a search with learned potentials and DFT found. Each semilocal method relaxed those, and any hybrid's or VASP's values are single points. A positive binding is a gain. One that breaks or much stretches a bond of the slab counts as reacted, and is used only where no other was found, or where most clusters react. A cluster is heaped if an atom sits on top of others, or stands over 1.2 Å above one and clearly further from the slab, so an upright one counts. Any other is called flat, and can be tilted, puckered or even three-dimensional. Either may be a saddle. This method missed our own marks against measurements. In r²SCAN+rVV10, dimers' binding on metals had a median error of 47% (0.09 eV; always guessing the measured median gives 34%), too strong in 6 of 14, with the right sign in 10 of 11 changes over 0.1 eV. Lone atoms' binding, nearly all on metals, had a median error of 26% (0.53 eV; always guessing the measured median gives 15%), too strong in 21 of 26, with the right sign in 48 of 62 changes over 0.1 eV. Whether the flat cluster of six is the lower gave the observed wetting in 50 of 59 pairs, and wrongly said 'wets' in 9 and 'does not wet' in 0, while guessing that metals alone are wetted gets 50. No nitride, silica or passivated face was among these. The search can miss a form's lowest cluster, and the slab, its mesh or a sheet's cell can be too small. A search of twice the effort from another seed, on 25 random pairs whose surface mostly stays intact, ended over 0.1 eV lower for 8 of 129 structures and as much higher for 1 (by at most 1.2 eV, or 11% of that one's binding against free atoms). It found 6 forms that the first hadn't, and missed 3. With a denser mesh (and a metal one layer thicker) or a wider sheet, the binding per atom of 12 clusters of four against free atoms moved by at most 0.09 eV (2%). Heaped less flat moved by at most 0.11 eV (10% of its mean size), but for one case whose new search missed the lowest heap, by 2.0 eV."], "members": [{"member": "2 atoms", "r²SCAN+rVV10": 0.09, "RPBE": 0.21}, {"member": "3 atoms", "r²SCAN+rVV10": 0.59, "RPBE": 0.73}, {"member": "4 atoms", "r²SCAN+rVV10": 0.33, "RPBE": 0.27}, {"member": "5 atoms", "r²SCAN+rVV10": 0.59, "RPBE": 0.7}, {"member": "6 atoms", "note": "Its own record lists doubts.", "r²SCAN+rVV10": 0.61, "RPBE": 0.66}], "agreement": {"margin": 0.05, "RPBE against r²SCAN+rVV10": {"on_each_member's_sign": {"agree": 5, "disagree": 0}, "on_each_pair's_order": {"agree": 7, "disagree": 0, "too_close_to_tell": 3}, "mean_difference": 0.072, "mean_absolute_difference_as_percent_of_the_mean_size": 21.7, "mean_absolute_difference_in_changes_between_members_as_percent_of_their_mean_size": 36.2}}}, {"quantity": "energy per atom over the bulk metal, in eV", "methods_and_checks": ["Slab DFT in our DFT code, on the lowest flat and heaped clusters that a search with learned potentials and DFT found. Each semilocal method relaxed those, and any hybrid's or VASP's values are single points. A positive binding is a gain. One that breaks or much stretches a bond of the slab counts as reacted, and is used only where no other was found, or where most clusters react. A cluster is heaped if an atom sits on top of others, or stands over 1.2 Å above one and clearly further from the slab, so an upright one counts. Any other is called flat, and can be tilted, puckered or even three-dimensional. Either may be a saddle. This method missed our own marks against measurements. In r²SCAN+rVV10, dimers' binding on metals had a median error of 47% (0.09 eV; always guessing the measured median gives 34%), too strong in 6 of 14, with the right sign in 10 of 11 changes over 0.1 eV. Lone atoms' binding, nearly all on metals, had a median error of 26% (0.53 eV; always guessing the measured median gives 15%), too strong in 21 of 26, with the right sign in 48 of 62 changes over 0.1 eV. Whether the flat cluster of six is the lower gave the observed wetting in 50 of 59 pairs, and wrongly said 'wets' in 9 and 'does not wet' in 0, while guessing that metals alone are wetted gets 50. No nitride, silica or passivated face was among these. The search can miss a form's lowest cluster, and the slab, its mesh or a sheet's cell can be too small. A search of twice the effort from another seed, on 25 random pairs whose surface mostly stays intact, ended over 0.1 eV lower for 8 of 129 structures and as much higher for 1 (by at most 1.2 eV, or 11% of that one's binding against free atoms). It found 6 forms that the first hadn't, and missed 3. With a denser mesh (and a metal one layer thicker) or a wider sheet, the binding per atom of 12 clusters of four against free atoms moved by at most 0.09 eV (2%). Heaped less flat moved by at most 0.11 eV (10% of its mean size), but for one case whose new search missed the lowest heap, by 2.0 eV."], "members": [{"member": "2 atoms", "r²SCAN+rVV10": 0.77, "RPBE": 0.82}, {"member": "3 atoms", "r²SCAN+rVV10": 0.59, "RPBE": 0.61}, {"member": "4 atoms", "r²SCAN+rVV10": 0.56, "RPBE": 0.62}, {"member": "5 atoms", "r²SCAN+rVV10": 0.49, "RPBE": 0.54}, {"member": "6 atoms", "note": "Its own record lists doubts.", "r²SCAN+rVV10": 0.45, "RPBE": 0.5}], "agreement": {"margin": 0.04, "RPBE against r²SCAN+rVV10": {"on_each_member's_sign": {"agree": 5, "disagree": 0}, "on_each_pair's_order": {"agree": 8, "disagree": 0, "too_close_to_tell": 2}, "mean_difference": 0.046, "mean_absolute_difference_as_percent_of_the_mean_size": 8.0, "mean_absolute_difference_in_changes_between_members_as_percent_of_their_mean_size": 10.8}}}, {"quantity": "heaped less flat, for the whole cluster (positive if flat is lower), in eV", "methods_and_checks": ["Slab DFT in our DFT code, on the lowest flat and heaped clusters that a search with learned potentials and DFT found. Each semilocal method relaxed those, and any hybrid's or VASP's values are single points. A positive binding is a gain. One that breaks or much stretches a bond of the slab counts as reacted, and is used only where no other was found, or where most clusters react. A cluster is heaped if an atom sits on top of others, or stands over 1.2 Å above one and clearly further from the slab, so an upright one counts. Any other is called flat, and can be tilted, puckered or even three-dimensional. Either may be a saddle. This method missed our own marks against measurements. In r²SCAN+rVV10, dimers' binding on metals had a median error of 47% (0.09 eV; always guessing the measured median gives 34%), too strong in 6 of 14, with the right sign in 10 of 11 changes over 0.1 eV. Lone atoms' binding, nearly all on metals, had a median error of 26% (0.53 eV; always guessing the measured median gives 15%), too strong in 21 of 26, with the right sign in 48 of 62 changes over 0.1 eV. Whether the flat cluster of six is the lower gave the observed wetting in 50 of 59 pairs, and wrongly said 'wets' in 9 and 'does not wet' in 0, while guessing that metals alone are wetted gets 50. No nitride, silica or passivated face was among these. The search can miss a form's lowest cluster, and the slab, its mesh or a sheet's cell can be too small. A search of twice the effort from another seed, on 25 random pairs whose surface mostly stays intact, ended over 0.1 eV lower for 8 of 129 structures and as much higher for 1 (by at most 1.2 eV, or 11% of that one's binding against free atoms). It found 6 forms that the first hadn't, and missed 3. With a denser mesh (and a metal one layer thicker) or a wider sheet, the binding per atom of 12 clusters of four against free atoms moved by at most 0.09 eV (2%). Heaped less flat moved by at most 0.11 eV (10% of its mean size), but for one case whose new search missed the lowest heap, by 2.0 eV."], "members": [{"member": "4 atoms", "r²SCAN+rVV10": 1.0, "RPBE": 0.62}, {"member": "5 atoms", "r²SCAN+rVV10": 0.93, "RPBE": 0.64}, {"member": "6 atoms", "note": "Its own record lists doubts.", "r²SCAN+rVV10": 0.85, "RPBE": 0.68}], "agreement": {"margin": 0.05, "RPBE against r²SCAN+rVV10": {"on_each_member's_sign": {"agree": 3, "disagree": 0}, "on_each_pair's_order": {"agree": 0, "disagree": 1, "too_close_to_tell": 2}, "mean_difference": -0.28, "mean_absolute_difference_as_percent_of_the_mean_size": 30.2, "mean_absolute_difference_in_changes_between_members_as_percent_of_their_mean_size": 140.0}}}]}